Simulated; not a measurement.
{"material": "P-3m1 PtTe₂(0001) on Ia-3 Dy₂O₃(110)", "family": "metals on semiconductors and insulators", "design": {"substrate": "Dy2O3", "film": "PtTe2", "fit": 1}, "method": "One abrupt interface between two stoichiometric slabs in vacuum, at 0 K, with the film strained to the substrate. Indices are on the axes of each space group's standard setting. Each crystal was relaxed beforehand in r²SCAN+rVV10 in VASP. The learned potential PET-MAD ranked its faces and endings, and with D3 chose the arrangement, and but for magnetic metals and some other magnets set the film's thinning and inner displacements and each slab's far face, which DFT holds as they are. r²SCAN+rVV10 in our DFT code (PAW, 480 eV, dipole correction) relaxed up to 6 Å on each side of the interface, and the same atoms of each slab alone, for up to three pairs of endings. The values are those of the pair with the highest work of separation less the cost of its two cuts, which is the potential's less what the bare slabs gain in DFT. Band edges are those of the unstrained bulk crystals in HSE06, plus any spin–orbit shift from r²SCAN in VASP, lined up by the atoms' potentials in each slab's middle, and followed to the interface along any field there.", "check_against_measurements": {"summary": "The barriers were compared with published measurements on 249 pairs, whatever face was measured and with a pair's two barriers related by its measured gap, and were 0.45 eV off for electrons and 0.53 for holes (root mean square), with the largest misses on wide gaps. Their differences between two substrates under one metal beat predicting none, though for electrons only narrowly without the gaps of over 5 eV, but those between two metals on one substrate didn't: they were 0.44 eV off against 0.38, though 70% of those measured at 0.2 eV or more had the right sign. The works were compared with those of 62 pairs, mostly from liquid drops on ceramics or glass and then raised by 28% (the median by which the solid metals' calculated surface energies exceed their liquids' measured surface tensions), and were 0.76 J/m² too high on average, most of all on nitrides, SiC and diamond, and their differences were worse than predicting none (1.04 against 0.54 J/m²). The dipole is unchecked. Where two metals' barriers were calculated to differ by 0.65 eV or more, the measured difference was typically a third of that, so a ranking of metals is the calculation's, and may not hold in real contacts. The 25 electron barriers that were calculated at 0.6 eV or less, with 1.5 eV or more for holes, were 0.5 eV too low on average. About a fifth of the library was added after this comparison: most of its magnets, ordered alloys and semimetals, every crystal of over 24 atoms, and those with Pr, Nd or a noble gas. Eleven electron barriers with those metals, seven of them Cr's, were then 0.77 eV off, or 0.43 without Cr on BN, which was 2.2 eV too low. Three more were stopped unfinished.", "properties": {"electron barrier": {"bar": "missed, with an error in a change of substrate of 0.63 eV, against a bar of 0.40 and 1.31 for predicting no change", "least_change_taken_as_resolved": "0.65 eV"}, "hole barrier": {"bar": "missed, with an error in a change of substrate of 0.80 eV, against a bar of 0.40 and 1.71 for predicting no change", "least_change_taken_as_resolved": "0.8 eV"}}, "failed": {"a barrier's change between two metals on one substrate": "an error of 0.44 eV, against a bar of 0.40 and 0.38 for predicting no change", "work of separation": "an error in a change of 1.04 J/m², against a bar of 0.45 and 0.54 for predicting no change"}}, "known_limit": "Against measurements of liquid metals on crystals with a gap, this method's works of separation did worse than predicting no change. They are those of ideal, clean faces, and can be many times the measured ones, above all on diamond, SiC and nitrides. Where our DFT code holds a lanthanide's 4f shell in the core, it uses pslibrary's PAW files with an added f projector. That projector was set by agreement with VASP, so a repeat in VASP isn't wholly independent.", "warnings": ["The 4f electrons of Dy are held in the core, as for a trivalent atom, by pslibrary's PAW files with an added f projector that was set by agreement with VASP.", "Only those faces of Dy₂O₃ that have small cells were tried, so it may have one of lower energy.", "Nothing tests how far the two crystals would react in time, or whether this interface could be grown. Other faces, endings or oxygen contents can give very different values."], "substrate": {"formula": "Dy2O3", "space_group": "Ia-3", "lattice_lengths_A": [10.57, 10.57, 10.57], "face": "(110)", "cells_in_the_ending": 1, "outer_planes_before_relaxing": "DyO₃, Dy₃O₂ at 0.4 Å, O at 0.6 Å, Dy₃O₃ at 2.1 Å", "on_the_relaxed_bare_face": "each element's outermost atom lies at a depth of 0.0 Å for O and 0.2 Å for Dy", "hse06_gap_eV": 5.49, "r2scan_rvv10_gap_without_spin_orbit_coupling_eV": 4.43, "spin_orbit_coupling_included": true, "bare_ionisation_energy_eV": 6.06, "bare_electron_affinity_eV": 0.57}, "film": {"formula": "PtTe2", "space_group": "P-3m1", "lattice_lengths_A": [4.042, 4.042, 5.304], "face": "(0001)", "cells_in_the_ending": 1, "outer_planes_before_relaxing": "Te, Pt at 1.4 Å, Te at 2.7 Å", "on_the_relaxed_bare_face": "each element's outermost atom lies at a depth of 0.0 Å for Te and 1.4 Å for Pt", "note": "The lattice lengths are the unstrained crystal's, and the bare levels the strained film's.", "bare_work_function_eV": 4.51}, "fit": "11 cells of PtTe₂(0001) on 2 of Dy₂O₃(110), with [5-4-10] along [001], in 158.0 Å² and 299 atoms; the film is strained by +4.0% and −2.4% in the plane and −0.5% along its normal", "values": {"electron_barrier_eV": 3.32, "hole_barrier_eV": 2.17, "work_of_separation_J_per_m2": 0.49, "shortest_distance_across_A": 2.95, "interface_dipole_eV": 0.62}, "standard_errors": {"electron_barrier_eV": 0.08, "hole_barrier_eV": 0.08, "interface_dipole_eV": 0.02, "shortest_distance_across_A": 0.07}, "definitions": {"electron_barrier_eV": "The substrate's conduction edge less the Fermi level.", "hole_barrier_eV": "The Fermi level less the substrate's valence edge.", "work_of_separation_J_per_m2": "The energy to part the interface into two relaxed slabs, with the film still strained.", "shortest_distance_across_A": "The shortest distance between an atom of the substrate and one of the film.", "interface_dipole_eV": "How far joining raises the film's levels against the substrate's, from where a common vacuum level puts them.", "standard_errors": "Rough allowances for tied endings, a field in a slab, charge in r²SCAN's bands or a semimetal's gap on the k-mesh. They aren't statistical, and leave out the method's own error."}, "search": ["the learned potential PET-MAD, with D3's dispersion, relaxed 64 placings of 2 pairs of endings, and has a work of separation of 0.58 J/m² for this one", "Dy₂O₃ ends, before relaxing and in one cell of its face, in DyO₃, Dy₃O₂ at 0.4 Å, O at 0.6 Å, Dy₃O₃ at 2.1 Å", "PtTe₂ ends, before relaxing and in one cell of its face, in Te, Pt at 1.4 Å, Te at 2.7 Å", "the potential has no spin, and was given Y in place of Dy"], "other_endings": ["in the same DFT with Dy₂O₃ ending in Dy₃O₃, DyO₃ at 0.4 Å, DyO₃ at 1.9 Å, Dy₃O₂ at 2.2 Å, which ranks 0.00 J/m² behind: electron barrier 3.48 eV, hole barrier 2.01 eV, dipole +0.66 eV and work of separation 0.49 J/m², with a bare ionisation energy of 5.86 eV for Dy₂O₃ and Te–O nearest across (its joined cell's furthest atom, of O, moved 0.27 Å)", "another pair of endings ties with the first, in this ranking or in the potential's alone, so its values could have come first"], "bonding": "shortest distance across 2.95 Å (Te–O, the film's atom first); contacts within 1.17 times their covalent radii and 0.7 Å of both atoms' shortest: Te–Dy 7.6 per nm² at 3.12–3.79 Å", "structure": {"cell_A": [[6.102, 8.63, 0.0], [-12.205, 8.63, 0.0], [0.0, 0.0, 48.0]], "symbols": "Dy O O O Dy Dy O O O Dy O Dy O O Dy Dy O O Dy O Dy O O O Dy Dy O O O Dy O Dy O O Dy Dy O O Dy O Dy O O O Dy Dy O O O Dy O Dy O O Dy Dy O O Dy O Dy O O O Dy Dy O O O Dy O Dy O O Dy Dy O O Dy O Dy O O O Dy Dy O O O Dy O Dy O O Dy Dy O O Dy O Dy O O O Dy Dy O O O Dy O Dy O O Dy Dy O O Dy O Dy O O O Dy Dy O O O Dy O Dy O O Dy Dy O O Dy O Dy O O O Dy Dy O O O Dy O Dy O O Dy Dy O O Dy O Dy O O O Dy Dy O O O Dy O Dy O O Dy Dy O O Dy O Dy O O O Dy Dy O O O Dy O Dy O O Dy Dy O O Dy O Te Pt Te Te Pt Te Te Pt Te Te Pt Te Te Pt Te Te Pt Te Te Pt Te Te Pt Te Te Pt Te Te Pt Te Te Pt Te Te Pt Te Te Pt Te Te Pt Te Te Pt Te Te Pt Te Te Pt Te Te Pt Te Te Pt Te Te Pt Te Te Pt Te Te Pt Te Te Pt Te Te Pt Te Te Pt Te Te Pt Te Te Pt Te Te Pt Te Te Pt Te Te Pt Te Te Pt Te Te Pt Te Te Pt Te", "substrate_atoms": 200, "positions_from_the_learned_potential_A": [[1.73, 5.12, 7.49], [5.41, 7.99, 7.45], [-7.06, 9.45, 7.44], [-8.28, 13.76, 7.53], [-7.83, 11.55, 7.69], [-1.75, 7.25, 7.7], [-5.72, 11.9, 7.84], [2.04, 3.06, 7.78], [-0.43, 5.51, 7.65], [-4.91, 9.81, 7.86], [-0.76, 8.54, 9.07], [4.39, 6.59, 9.07], [2.03, 6.39, 9.2], [-0.49, 2.27, 9.36], [-1.5, 4.28, 9.32], [-7.66, 8.61, 9.39], [-5.61, 14.95, 9.48], [-8.19, 10.8, 9.71], [-10.52, 10.64, 9.68], [-5.42, 8.72, 9.72], [-1.33, 7.39, 11.09], [-5.62, 11.87, 11.14], [-8.14, 14.23, 11.12], [-0.47, 5.25, 11.22], [1.72, 5.67, 11.32], [-4.4, 9.99, 11.3], [2.05, 3.47, 11.39], [0.83, 7.83, 11.46], [-11.36, 9.42, 11.48], [-7.81, 12.02, 11.54], [3.9, 8.62, 12.85], [-4.77, 13.08, 12.93], [-2.32, 6.71, 12.94], [-8.43, 10.47, 13.08], [4.58, 6.47, 13.17], [1.53, 2.16, 13.17], [-0.73, 2.48, 13.26], [2.32, 6.24, 13.4], [1.72, 8.49, 13.41], [-6.95, 12.95, 13.49], [-4.38, 9.57, 14.8], [2.2, 3.51, 14.88], [-0.85, 5.11, 14.89], [-11.21, 9.49, 14.96], [-1.72, 7.27, 15.04], [-7.82, 11.59, 15.04], [0.47, 7.7, 15.12], [5.11, 7.37, 15.19], [-6.58, 9.72, 15.21], [1.33, 5.53, 15.28], [-6.83, 12.86, 16.59], [1.33, 2.3, 16.67], [-4.05, 10.74, 16.68], [2.58, 6.61, 16.82], [-7.63, 8.63, 16.91], [-1.53, 4.32, 16.91], [-8.68, 10.65, 17.0], [-2.05, 6.52, 17.14], [-7.43, 14.96, 17.15], [0.73, 4.4, 17.23], [-7.43, 11.73, 18.54], [0.47, 7.54, 18.61], [-11.21, 9.89, 18.62], [-6.58, 9.56, 18.7], [-4.38, 9.99, 18.78], [1.72, 5.67, 18.78], [5.11, 7.77, 18.85], [-5.25, 12.15, 18.93], [-8.3, 13.75, 18.94], [-1.72, 7.69, 19.02], [0.83, 4.31, 20.32], [-7.83, 8.78, 20.42], [-8.43, 11.03, 20.4], [-5.38, 14.78, 20.57], [-10.68, 10.78, 20.66], [4.58, 6.49, 20.66], [2.32, 6.8, 20.71], [-3.79, 10.55, 20.89], [-1.32, 4.17, 20.89], [-10.02, 8.62, 20.97], [1.74, 5.28, 22.3], [5.24, 7.82, 22.39], [-6.95, 9.47, 22.36], [-8.17, 13.82, 22.39], [-7.8, 11.63, 22.54], [-1.76, 7.25, 22.62], [-5.58, 12.02, 22.66], [2.06, 3.06, 22.66], [-0.48, 5.38, 22.72], [-4.72, 9.88, 22.9], [-0.71, 8.57, 24.01], [4.34, 6.64, 24.12], [2.08, 6.49, 24.05], [-0.37, 2.41, 24.32], [-1.48, 4.34, 24.32], [-7.62, 8.67, 24.3], [-5.75, 14.71, 24.36], [-8.21, 10.92, 24.56], [-10.42, 10.65, 24.54], [-5.45, 8.73, 24.67], [-1.32, 13.75, 7.49], [-3.74, 7.99, 7.45], [2.09, 9.45, 7.44], [-5.23, 5.13, 7.53], [1.32, 11.55, 7.69], [-4.8, 15.88, 7.7], [-2.67, 3.27, 7.84], [-1.01, 11.7, 7.78], [-3.49, 14.14, 7.65], [4.25, 9.81, 7.86], [-9.91, 8.54, 9.07], [-4.77, 6.59, 9.07], [-7.12, 6.39, 9.2], [-3.54, 10.9, 9.36], [-4.55, 12.91, 9.32], [1.5, 8.61, 9.39], [-2.56, 6.32, 9.48], [0.96, 10.8, 9.71], [-1.37, 10.64, 9.68], [3.73, 8.72, 9.72], [-4.38, 16.02, 11.09], [-2.57, 3.24, 11.14], [-5.09, 5.6, 11.12], [-3.53, 13.88, 11.22], [-7.43, 5.67, 11.32], [-1.35, 1.36, 11.3], [-1.0, 12.1, 11.39], [-8.32, 7.83, 11.46], [-2.2, 9.42, 11.48], [-4.76, 3.39, 11.54], [-5.25, 8.62, 12.85], [-1.72, 4.45, 12.93], [-5.38, 15.34, 12.94], [0.73, 10.47, 13.08], [-4.58, 6.47, 13.17], [-1.53, 10.79, 13.17], [-3.78, 11.11, 13.26], [-6.83, 6.24, 13.4], [-7.43, 8.49, 13.41], [-3.9, 4.32, 13.49], [-1.33, 0.94, 14.8], [-0.85, 12.14, 14.88], [-3.9, 13.74, 14.89], [-2.05, 9.49, 14.96], [-4.77, 15.9, 15.04], [1.33, 11.59, 15.04], [-8.68, 7.7, 15.12], [-4.05, 7.37, 15.19], [2.58, 9.72, 15.21], [-1.72, 14.16, 15.28], [-3.78, 4.23, 16.59], [-1.72, 10.93, 16.67], [-1.0, 2.11, 16.68], [-6.58, 6.61, 16.82], [1.53, 8.63, 16.91], [-4.58, 12.95, 16.91], [0.47, 10.65, 17.0], [-5.11, 15.15, 17.14], [-4.38, 6.33, 17.15], [-2.32, 13.03, 17.23], [-4.38, 3.1, 18.54], [-8.68, 7.54, 18.61], [-2.05, 9.89, 18.62], [2.58, 9.56, 18.7], [-1.33, 1.36, 18.78], [-7.43, 5.67, 18.78], [-4.05, 7.77, 18.85], [-2.2, 3.52, 18.93], [-5.25, 5.12, 18.94], [-10.88, 7.69, 19.02], [-2.22, 12.95, 20.31], [1.33, 8.78, 20.41], [0.73, 11.02, 20.4], [-2.33, 6.15, 20.58], [-1.52, 10.78, 20.64], [-4.57, 6.49, 20.65], [-6.82, 6.8, 20.7], [-0.73, 1.92, 20.89], [-4.38, 12.8, 20.88], [-0.87, 8.62, 20.98], [-7.41, 5.29, 22.28], [-3.93, 7.83, 22.4], [2.25, 9.47, 22.32], [-5.12, 5.2, 22.41], [1.38, 11.63, 22.54], [-4.79, 15.9, 22.63], [-2.52, 3.39, 22.67], [-0.96, 11.7, 22.62], [-3.52, 14.01, 22.7], [-1.64, 1.23, 22.91], [-9.91, 8.67, 24.02], [-4.85, 6.7, 24.12], [-7.12, 6.55, 24.02], [-3.37, 11.05, 24.27], [-4.5, 12.98, 24.29], [1.57, 8.62, 24.24], [-2.75, 6.09, 24.4], [0.97, 10.81, 24.53], [-1.23, 10.57, 24.43], [3.75, 8.66, 24.65], [-3.5, 6.36, 40.56], [-1.3, 5.54, 39.19], [-2.98, 3.93, 37.84], [-3.56, 6.15, 35.22], [-1.35, 5.34, 33.87], [-3.02, 3.74, 32.52], [-3.55, 5.96, 29.88], [-1.39, 5.13, 28.48], [-3.09, 3.49, 27.16], [-7.39, 5.58, 40.56], [-5.19, 4.75, 39.19], [-0.76, 11.78, 37.84], [-7.44, 5.36, 35.22], [-5.23, 4.55, 33.87], [-0.8, 11.59, 32.52], [-1.37, 13.8, 29.98], [-5.25, 4.36, 28.6], [-0.89, 11.39, 27.38], [-2.4, 10.29, 40.56], [-0.19, 9.46, 39.19], [-1.87, 7.85, 37.84], [-2.45, 10.07, 35.22], [-0.24, 9.26, 33.87], [-1.91, 7.66, 32.52], [-2.54, 9.88, 29.97], [-0.31, 9.06, 28.65], [-1.95, 7.5, 27.18], [-10.16, 8.72, 40.56], [-7.96, 7.89, 39.19], [-3.53, 14.92, 37.84], [-10.22, 8.5, 35.22], [-8.01, 7.69, 33.87], [-3.57, 14.72, 32.52], [-10.28, 8.32, 29.84], [-8.04, 7.47, 28.55], [-3.65, 14.48, 27.2], [-5.17, 13.43, 40.56], [-2.97, 12.6, 39.19], [-4.64, 10.99, 37.84], [-5.22, 13.21, 35.22], [-3.01, 12.4, 33.87], [-4.68, 10.8, 32.52], [-5.31, 13.03, 29.91], [-3.1, 12.21, 28.63], [-4.74, 10.61, 27.2], [-6.28, 9.5, 40.56], [-4.08, 8.68, 39.19], [-5.75, 7.07, 37.84], [-6.33, 9.28, 35.22], [-4.12, 8.47, 33.87], [-5.79, 6.88, 32.52], [-6.38, 9.1, 29.9], [-4.16, 8.27, 28.57], [-5.79, 6.62, 27.25], [-0.73, 3.23, 40.56], [1.47, 2.4, 39.19], [-0.21, 0.79, 37.84], [-0.78, 3.01, 35.22], [1.43, 2.2, 33.87], [-0.25, 0.6, 32.52], [-0.81, 2.82, 29.83], [1.36, 1.97, 28.46], [-0.34, 0.36, 27.09], [4.26, 7.93, 40.56], [-5.74, 15.74, 39.19], [-7.42, 14.13, 37.84], [4.21, 7.71, 35.22], [-5.79, 15.54, 33.87], [-7.46, 13.94, 32.52], [4.17, 7.53, 29.88], [-5.85, 15.35, 28.51], [-7.53, 13.74, 27.17], [-9.05, 12.64, 40.56], [-6.85, 11.81, 39.19], [-8.53, 10.21, 37.84], [-9.11, 12.42, 35.22], [-6.9, 11.61, 33.87], [-8.57, 10.02, 32.52], [-9.18, 12.23, 29.89], [-6.94, 11.41, 28.55], [-8.56, 9.75, 27.23], [1.49, 11.07, 40.56], [3.69, 10.24, 39.19], [2.01, 8.64, 37.84], [1.43, 10.85, 35.22], [3.64, 10.04, 33.87], [1.97, 8.45, 32.52], [1.44, 10.66, 29.98], [3.61, 9.85, 28.53], [1.87, 8.25, 27.32], [0.38, 7.15, 40.56], [2.58, 6.32, 39.19], [0.9, 4.72, 37.84], [0.32, 6.93, 35.22], [2.54, 6.12, 33.87], [0.86, 4.53, 32.52], [0.26, 6.72, 29.91], [2.48, 5.92, 28.54], [0.85, 4.33, 27.1]], "relaxed_positions_A": [[1.73, 5.12, 7.49], [5.41, 7.99, 7.45], [-7.06, 9.45, 7.44], [-8.28, 13.76, 7.53], [-7.83, 11.55, 7.69], [-1.75, 7.25, 7.7], [-5.72, 11.9, 7.84], [2.04, 3.06, 7.78], [-0.43, 5.51, 7.65], [-4.91, 9.81, 7.86], [-0.76, 8.54, 9.07], [4.39, 6.59, 9.07], [2.03, 6.39, 9.2], [-0.49, 2.27, 9.36], [-1.5, 4.28, 9.32], [-7.66, 8.61, 9.39], [-5.61, 14.95, 9.48], [-8.19, 10.8, 9.71], [-10.52, 10.64, 9.68], [-5.42, 8.72, 9.72], [-1.33, 7.39, 11.09], [-5.62, 11.87, 11.14], [-8.14, 14.23, 11.12], [-0.47, 5.25, 11.22], [1.72, 5.67, 11.32], [-4.4, 9.99, 11.3], [2.05, 3.47, 11.39], [0.83, 7.83, 11.46], [-11.36, 9.42, 11.48], [-7.81, 12.02, 11.54], [3.9, 8.62, 12.85], [-4.77, 13.08, 12.93], [-2.32, 6.71, 12.94], [-8.43, 10.47, 13.08], [4.58, 6.47, 13.17], [1.53, 2.16, 13.17], [-0.73, 2.48, 13.26], [2.32, 6.24, 13.4], [1.72, 8.49, 13.41], [-6.95, 12.95, 13.49], [-4.38, 9.57, 14.8], [2.2, 3.51, 14.88], [-0.85, 5.11, 14.89], [-11.21, 9.49, 14.96], [-1.72, 7.27, 15.04], [-7.82, 11.59, 15.04], [0.47, 7.7, 15.12], [5.11, 7.37, 15.19], [-6.58, 9.72, 15.21], [1.33, 5.53, 15.28], [-6.83, 12.86, 16.59], [1.33, 2.3, 16.67], [-4.05, 10.74, 16.68], [2.58, 6.61, 16.82], [-7.63, 8.63, 16.91], [-1.53, 4.32, 16.91], [-8.68, 10.65, 17.0], [-2.05, 6.52, 17.14], [-7.43, 14.96, 17.15], [0.73, 4.4, 17.23], [-7.43, 11.73, 18.54], [0.47, 7.54, 18.61], [-11.21, 9.89, 18.62], [-6.58, 9.56, 18.7], [-4.38, 9.99, 18.78], [1.72, 5.67, 18.78], [5.11, 7.77, 18.85], [-5.25, 12.15, 18.93], [-8.3, 13.75, 18.94], [-1.72, 7.69, 19.02], [0.83, 4.31, 20.32], [-7.83, 8.78, 20.4], [-8.43, 11.02, 20.41], [-5.38, 14.79, 20.58], [-10.68, 10.77, 20.63], [4.58, 6.49, 20.63], [2.32, 6.8, 20.72], [-3.78, 10.55, 20.89], [-1.32, 4.16, 20.87], [-10.01, 8.62, 20.97], [1.74, 5.28, 22.27], [5.23, 7.82, 22.39], [-6.94, 9.47, 22.35], [-8.17, 13.81, 22.38], [-7.81, 11.63, 22.51], [-1.76, 7.25, 22.59], [-5.58, 12.02, 22.64], [2.07, 3.06, 22.64], [-0.48, 5.39, 22.7], [-4.72, 9.88, 22.88], [-0.72, 8.58, 23.98], [4.34, 6.65, 24.08], [2.08, 6.49, 24.03], [-0.38, 2.41, 24.33], [-1.48, 4.35, 24.27], [-7.62, 8.67, 24.24], [-5.76, 14.73, 24.36], [-8.2, 10.93, 24.56], [-10.41, 10.67, 24.5], [-5.46, 8.74, 24.68], [-1.32, 13.75, 7.49], [-3.74, 7.99, 7.45], [2.09, 9.45, 7.44], [-5.23, 5.13, 7.53], [1.32, 11.55, 7.69], [-4.8, 15.88, 7.7], [-2.67, 3.27, 7.84], [-1.01, 11.7, 7.78], [-3.49, 14.14, 7.65], [4.25, 9.81, 7.86], [-9.91, 8.54, 9.07], [-4.77, 6.59, 9.07], [-7.12, 6.39, 9.2], [-3.54, 10.9, 9.36], [-4.55, 12.91, 9.32], [1.5, 8.61, 9.39], [-2.56, 6.32, 9.48], [0.96, 10.8, 9.71], [-1.37, 10.64, 9.68], [3.73, 8.72, 9.72], [-4.38, 16.02, 11.09], [-2.57, 3.24, 11.14], [-5.09, 5.6, 11.12], [-3.53, 13.88, 11.22], [-7.43, 5.67, 11.32], [-1.35, 1.36, 11.3], [-1.0, 12.1, 11.39], [-8.32, 7.83, 11.46], [-2.2, 9.42, 11.48], [-4.76, 3.39, 11.54], [-5.25, 8.62, 12.85], [-1.72, 4.45, 12.93], [-5.38, 15.34, 12.94], [0.73, 10.47, 13.08], [-4.58, 6.47, 13.17], [-1.53, 10.79, 13.17], [-3.78, 11.11, 13.26], [-6.83, 6.24, 13.4], [-7.43, 8.49, 13.41], [-3.9, 4.32, 13.49], [-1.33, 0.94, 14.8], [-0.85, 12.14, 14.88], [-3.9, 13.74, 14.89], [-2.05, 9.49, 14.96], [-4.77, 15.9, 15.04], [1.33, 11.59, 15.04], [-8.68, 7.7, 15.12], [-4.05, 7.37, 15.19], [2.58, 9.72, 15.21], [-1.72, 14.16, 15.28], [-3.78, 4.23, 16.59], [-1.72, 10.93, 16.67], [-1.0, 2.11, 16.68], [-6.58, 6.61, 16.82], [1.53, 8.63, 16.91], [-4.58, 12.95, 16.91], [0.47, 10.65, 17.0], [-5.11, 15.15, 17.14], [-4.38, 6.33, 17.15], [-2.32, 13.03, 17.23], [-4.38, 3.1, 18.54], [-8.68, 7.54, 18.61], [-2.05, 9.89, 18.62], [2.58, 9.56, 18.7], [-1.33, 1.36, 18.78], [-7.43, 5.67, 18.78], [-4.05, 7.77, 18.85], [-2.2, 3.52, 18.93], [-5.25, 5.12, 18.94], [-10.88, 7.69, 19.02], [-2.22, 12.95, 20.32], [1.32, 8.78, 20.39], [0.73, 11.02, 20.41], [-2.33, 6.15, 20.58], [-1.52, 10.78, 20.62], [-4.58, 6.49, 20.63], [-6.83, 6.8, 20.71], [-0.73, 1.92, 20.9], [-4.37, 12.8, 20.86], [-0.87, 8.63, 20.98], [-7.4, 5.29, 22.26], [-3.93, 7.83, 22.39], [2.27, 9.48, 22.31], [-5.11, 5.19, 22.4], [1.37, 11.63, 22.51], [-4.8, 15.91, 22.61], [-2.51, 3.4, 22.66], [-0.95, 11.7, 22.61], [-3.52, 14.02, 22.69], [-1.65, 1.24, 22.9], [-9.91, 8.69, 23.99], [-4.83, 6.7, 24.08], [-7.11, 6.54, 24.01], [-3.4, 11.04, 24.27], [-4.52, 12.98, 24.24], [1.56, 8.62, 24.19], [-2.75, 6.1, 24.42], [0.96, 10.82, 24.53], [-1.23, 10.58, 24.39], [3.74, 8.67, 24.67], [-3.5, 6.32, 40.53], [-1.29, 5.49, 39.16], [-2.97, 3.89, 37.81], [-3.55, 6.1, 35.19], [-1.34, 5.29, 33.84], [-3.01, 3.69, 32.49], [-3.55, 5.94, 29.88], [-1.39, 5.12, 28.5], [-3.09, 3.49, 27.17], [-7.38, 5.53, 40.53], [-5.18, 4.71, 39.16], [-0.75, 11.73, 37.81], [-7.44, 5.31, 35.19], [-5.22, 4.51, 33.84], [-0.79, 11.54, 32.49], [-1.36, 13.78, 29.99], [-5.25, 4.34, 28.63], [-0.88, 11.38, 27.38], [-2.39, 10.24, 40.53], [-0.19, 9.41, 39.16], [-1.86, 7.81, 37.81], [-2.44, 10.02, 35.19], [-0.23, 9.21, 33.84], [-1.9, 7.62, 32.49], [-2.53, 9.85, 29.97], [-0.3, 9.04, 28.67], [-1.94, 7.49, 27.16], [-10.15, 8.67, 40.53], [-7.95, 7.84, 39.16], [-3.53, 14.87, 37.81], [-10.21, 8.45, 35.19], [-8.0, 7.64, 33.84], [-3.57, 14.68, 32.49], [-10.28, 8.31, 29.82], [-8.04, 7.45, 28.6], [-3.62, 14.45, 27.22], [-5.16, 13.38, 40.53], [-2.96, 12.55, 39.16], [-4.64, 10.95, 37.81], [-5.22, 13.16, 35.19], [-3.01, 12.35, 33.84], [-4.68, 10.76, 32.49], [-5.3, 13.0, 29.92], [-3.08, 12.18, 28.67], [-4.73, 10.6, 27.18], [-6.27, 9.46, 40.53], [-4.07, 8.63, 39.16], [-5.75, 7.02, 37.81], [-6.33, 9.24, 35.19], [-4.11, 8.43, 33.84], [-5.79, 6.83, 32.49], [-6.36, 9.08, 29.9], [-4.15, 8.26, 28.57], [-5.8, 6.61, 27.25], [-0.72, 3.18, 40.53], [1.48, 2.35, 39.16], [-0.2, 0.75, 37.81], [-0.78, 2.96, 35.19], [1.43, 2.15, 33.84], [-0.24, 0.56, 32.49], [-0.8, 2.8, 29.81], [1.37, 1.97, 28.46], [-0.34, 0.35, 27.08], [4.27, 7.89, 40.53], [-5.73, 15.69, 39.16], [-7.41, 14.08, 37.81], [4.22, 7.67, 35.19], [-5.78, 15.49, 33.84], [-7.45, 13.89, 32.49], [4.19, 7.51, 29.88], [-5.84, 15.32, 28.53], [-7.52, 13.71, 27.18], [-9.05, 12.6, 40.53], [-6.84, 11.77, 39.16], [-8.52, 10.16, 37.81], [-9.1, 12.38, 35.19], [-6.89, 11.57, 33.84], [-8.56, 9.97, 32.49], [-9.17, 12.21, 29.89], [-6.93, 11.39, 28.57], [-8.55, 9.74, 27.23], [1.5, 11.03, 40.53], [3.7, 10.2, 39.16], [2.02, 8.59, 37.81], [1.44, 10.81, 35.19], [3.65, 10.0, 33.84], [1.98, 8.4, 32.49], [1.44, 10.64, 29.98], [3.62, 9.83, 28.54], [1.87, 8.23, 27.31], [0.39, 7.1, 40.53], [2.59, 6.28, 39.16], [0.91, 4.67, 37.81], [0.33, 6.88, 35.19], [2.54, 6.07, 33.84], [0.87, 4.48, 32.49], [0.26, 6.7, 29.91], [2.49, 5.91, 28.57], [0.85, 4.34, 27.11]], "largest_force_eV_per_A": 0.079}, "run_times": ["structure search with the learned potential PET-MAD and D3 (299 atoms): 746 s on 16 vCPUs (AMD EPYC).", "r²SCAN+rVV10 potentials and edges of a bulk crystal in our DFT code (40 atoms): 9 s on 16 vCPUs (AMD EPYC).", "HSE06 band edges of a bulk crystal in our DFT code (40 atoms): 116 s on 60 vCPUs (AMD EPYC).", "r²SCAN+rVV10 relaxation of a slab in our DFT code, 5 runs (99 to 299 atoms): 139 to 3,518 s each on 16 vCPUs (AMD EPYC).", "r²SCAN+rVV10 single point of a slab in our DFT code, 2 runs (299 atoms): 693 to 1,597 s each on 60 vCPUs (AMD EPYC, Intel Xeon).", "r²SCAN+rVV10 single point of a slab in our DFT code, 3 runs (99 to 200 atoms): 128 to 237 s each on 16 vCPUs (AMD EPYC, Intel Xeon)."]}